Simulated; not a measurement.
{"property": "ideal shear strength", "host": "VAl3", "host_structure": "D0₂₂", "load": "shear on (0 0 1) along [1 1 0]", "series": ["Ideal strengths of D0₂₂ VAl3", "The ideal strength of D0₂₂ crystals in shear on (0 0 1) along [1 1 0]"], "definition": "The crystal's (0 0 1) planes, whose normal is z, are sheared evenly towards [1 1 0], which is x, with its atoms and the other five stresses relaxed. The ideal strength is the first peak of the true stress against the engineering strain, along a path that keeps the cell's periodicity and the symmetry that the load leaves. It is an upper bound for a crystal with no defects, and real ones usually fail far below it.", "method": "r²SCAN, PBEsol and RPBE each relaxed the crystal and followed its own path, in VASP 6.6.1 (a patched build), in a cell of 4 atoms with 3,087 k-points and Methfessel–Paxton smearing of 0.2 eV. All values are from plane waves to 600 eV and the PAW datasets V_sv_GW and Al. Stresses were corrected for the basis's Pulay stress. An optimiser of ours relaxed whatever the load's symmetry leaves free, until what was left should change the stress by about 1% or 0.02 GPa, though a point, even the peak, can be some 6% high where the crystal is about to give way. The highest point was then nudged, within that symmetry, and relaxed again more tightly. A fall of under 2% or 0.12 GPa isn't counted as a peak. The peak is the highest calculated point, so its strain can be off by half a step, and its stress can be about 2% low. The runs had no spin. r²SCAN's path was tested near its highest stress, and further back if it was unstable there. The test took the phonons by finite displacements (Phonopy), at the 8 wavevectors of a supercell of 32 atoms with 128 k-points, and long waves in every direction from the elastic constants under that stress. It misses instabilities at other wavevectors, and any that has healed by that strain. Wavevectors are in the conventional cell's reciprocal vectors. There is no spin–orbit coupling, zero-point motion or temperature.", "known_errors": "On the cases calculated so far, the main method missed its check against published measurements, most of them taken from abstracts or at second hand: a crystal's lowest limit in shear differed from the stress at an indenter's first pop-in by 38% (1.9 GPa) at the median of 22 crystals, and was the higher in 12, and the order was right in 83% of the pairs whose measurements differ by over 30%. In a sample of cases, a finer k-mesh with less smearing moved most peaks by under 1%, but several metals' by up to 7%. Where a curve pauses, the mesh can also decide whether that pause counts as the first peak, and so change the value severalfold. Single points in a second code, our DFT code, on the same structures gave most peak stresses within 2%, and all over 1 GPa within 6%. A metal's first slope is less certain than its peak. ", "doubts": ["Some of these results are doubtful; see the notes after them."], "peak_stress_GPa": {"r2SCAN": 18.5, "PBEsol": 16.9, "RPBE": 15.1}, "agreement": "The methods span 3.4 GPa, or 20% of their mean size.", "strain_at_the_peak_percent": {"r2SCAN": 24.5, "PBEsol": 24.5, "RPBE": 24.5}, "how_the_path_ends": {"r2SCAN, PBEsol and RPBE": "The stress passes through a smooth peak."}, "earlier_instability": "In r²SCAN the path becomes unstable at about 19.1% strain and 17.7 GPa, which is 96% of its highest stress, by a soft phonon at q = (0.5, -0.5, 0). Beyond that the crystal would leave this path. It may fail there, or turn into a less symmetric form that carries more, which wasn't followed.", "peak_stress_over_modulus_under_this_load_r2SCAN": 0.159, "unstrained_crystal": {"space_group": "I4/mmm (139)", "conventional_cell_to_which_the_indices_refer": {"r2SCAN": {"a_ang": 3.742, "c_ang": 8.234}, "PBEsol": {"a_ang": 3.74, "c_ang": 8.25}, "RPBE": {"a_ang": 3.794, "c_ang": 8.362}}, "modulus_under_this_load_from_the_elastic_constants_r2SCAN_GPa": 116, "the_same_from_a_parabola_through_the_path's_first_three_points_r2SCAN_GPa": 117, "structure_r2SCAN": {"cell_ang": [[0.0, 2.646, 4.117], [0.0, -2.646, 4.117], [2.646, 0.0, -4.117]], "atoms_ang": ["V 0.000 0.000 0.000", "Al 0.000 0.000 4.117", "Al 1.323 1.323 2.059", "Al 1.323 -1.323 2.059"]}}, "path_r2SCAN": {"columns": ["strain_percent", "stress_GPa", "energy_meV_per_atom", "volume_change_percent", "strain_along_z_percent", "the_V–Al_bond_that_stretches_most_ang"], "rows": ["0.0 | 0.0 | 0.0 | 0.0 | 0.0 | 2.782", "1.4 | 1.62 | 1.0 | 0.0 | 0.0 | 2.798", "3.5 | 4.04 | 6.4 | 0.1 | 0.1 | 2.823", "7.0 | 7.9 | 25.2 | 0.5 | 0.4 | 2.868", "10.5 | 11.4 | 55.8 | 1.1 | 1.0 | 2.918", "14.0 | 14.6 | 97.0 | 1.9 | 1.7 | 2.97", "17.5 | 17.1 | 147.0 | 2.8 | 2.5 | 3.026", "21.0 | 18.5 | 203.4 | 3.9 | 3.5 | 3.084", "24.5 | 18.5 | 261.5 | 5.1 | 4.8 | 3.145", "28.0 | 18.0 | 317.9 | 6.4 | 6.1 | 3.207"]}, "tests_of_stability_r2SCAN": {"columns": ["strain_percent", "lowest_phonon", "stiffness_of_the_softest_long_wave_GPa"], "rows": ["14.0 | 3.08 THz at q = (0.5, 0.5, 0) | 42.2", "17.5 | 1.82 THz at q = (0.5, -0.5, 0) | 32.3", "21.0 | 1.94i THz at q = (0.5, -0.5, 0) | 16.3"]}, "path_PBEsol_strain_percent_and_stress_GPa": "0.0 0.0; 1.4 1.5; 3.5 3.72; 7.0 7.29; 10.5 10.6; 14.0 13.5; 17.5 15.7; 21.0 16.8; 24.5 16.9; 28.0 16.6; 31.5 16.5", "path_RPBE_strain_percent_and_stress_GPa": "0.0 0.0; 1.4 1.35; 3.5 3.37; 7.0 6.59; 10.5 9.54; 14.0 12.1; 17.5 14.2; 21.0 15.1; 24.5 15.1; 28.0 14.9; 31.5 14.7", "at_the_highest_stress_r2SCAN": {"space_group": "C2/m (12)", "stresses_xx_yy_zz_yz_xz_xy_GPa_tension_positive": [-0.01, 0.01, 0.0, 0.0, 18.5, 0.0], "bonds_in_the_cell_with_their_lengths_unstrained_and_here_ang": ["4 V–Al: 2.78 to 3.15", "4 Al–Al: 2.78 to 3.10", "1 Al–Al: 2.65 to 2.74", "2 Al–Al: 2.65 to 2.66", "4 V–Al: 2.65 to 2.65", "4 Al–Al: 2.78 to 2.69", "1 Al–Al: 2.65 to 2.55", "4 V–Al: 2.78 to 2.64"], "structure": {"cell_ang": [[1.009, 2.645, 4.317], [1.009, -2.645, 4.317], [1.645, 0.0, -4.317]], "atoms_ang": ["V 0.000 0.000 0.000", "Al 1.009 0.000 4.317", "Al 1.831 1.372 2.158", "Al 1.831 -1.372 2.158"]}}, "notes_on_the_results": {"doubts": ["At the highest stress, r²SCAN has a state with moments of up to 0.19 μB that is 0.9 meV an atom lower. On the same structure its stress is about 18.1 GPa, against 18.5 without spin."]}, "run_times": ["r²SCAN relaxation of the crystal, in VASP (4 atoms): 1,114 s on 16 vCPUs (AMD EPYC).", "r²SCAN relaxations along the path, in VASP, 2 runs (4 atoms): 1,276 to 1,456 s each on 16 vCPUs (AMD EPYC).", "r²SCAN single point at the peak, and a trial of moments, in VASP (4 atoms): 848 s on 16 vCPUs (AMD EPYC).", "r²SCAN phonons and stiffness of the unstrained crystal, in VASP (32 atoms): 4,543 s on 32 vCPUs (AMD EPYC).", "r²SCAN phonons and stiffness of the strained crystal, in VASP, 3 runs (32 atoms): 6,124 to 9,002 s each on 32 vCPUs (AMD EPYC, Intel Xeon).", "PBEsol relaxation of the crystal, in VASP (4 atoms): 89 s on 16 vCPUs (AMD EPYC).", "PBEsol relaxations along the path, in VASP (4 atoms): 1,132 s on 16 vCPUs (AMD EPYC).", "RPBE relaxation of the crystal, in VASP (4 atoms): 99 s on 16 vCPUs (AMD EPYC).", "RPBE relaxations along the path, in VASP (4 atoms): 1,186 s on 16 vCPUs (AMD EPYC)."]}